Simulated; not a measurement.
{"series": "Adsorption of SiCl4 on metals with adsorbed O", "what_changes": "the metal, with its usual cover of O", "about": "These values are gathered from the members' own records, and the series may have further members that aren't given here. A pair of members is compared in the methods that have both. The methods disagree on it if two put it in opposite orders, each by more than any stated margin, and it's otherwise too close to tell if one is within that margin. Signs are counted likewise. A percentage is null where the mean size is within the margin. Agreement between methods doesn't show that they're right.", "quantities": [{"quantity": "adsorption energy, in eV", "methods_and_checks": ["Plane-wave PAW DFT, with one adsorbate in a periodic slab's cell. A learned potential proposed the poses, r²SCAN+rVV10 relaxed the best, and the other functionals took its lowest structure, which they relaxed again on metals and left as it was elsewhere, so another form may be lower in them. Each value is for the lowest structure found in which the adsorbate stays whole, counted from the clean slab and the free adsorbate, and is negative for binding. A member that reacted in every start, or in effect in its lowest structure, is missing. Reactions weren't searched for and no barrier was calculated, so a member with no remark on a lower product may be only metastable too. Members can also differ in their cell, as each one's coverage shows, and unlike surfaces in their slab's thickness and in how fully they're ended."], "members": [{"member": "Mo(110), with half a layer of O in threefold hollows (2×1)", "note": "0.9 per nm²; no bond to the surface; the search also met a lower product of a reaction, at -2.07 eV in r²SCAN+rVV10; its class is unchecked against measurements", "r²SCAN+rVV10": -0.55, "rev-vdW-DF2": -0.44, "vdW-DF2": -0.43}, {"member": "Ru(0001), with a quarter layer of O in hcp hollows (2×2)", "note": "1.0 per nm²; Cl bonded to the surface's Ru at 2.61 Å; the search also met a lower product of a reaction, at -2.98 eV in r²SCAN+rVV10; its class is unchecked against measurements", "r²SCAN+rVV10": -0.79, "rev-vdW-DF2": -0.62, "vdW-DF2": -0.48}, {"member": "W(110), with half a layer of O in threefold hollows (2×1)", "note": "0.9 per nm²; no bond to the surface; the search also met a lower product of a reaction, at -1.70 eV in r²SCAN+rVV10; its class is unchecked against measurements", "r²SCAN+rVV10": -0.52, "rev-vdW-DF2": -0.42, "vdW-DF2": -0.41}, {"member": "Ir(111), with a quarter layer of O in fcc hollows (2×2)", "note": "1.0 per nm²; Cl bonded to the surface's Ir at 2.70 Å; the search also met a lower product of a reaction, at -2.17 eV in r²SCAN+rVV10; its class is unchecked against measurements", "r²SCAN+rVV10": -0.68, "rev-vdW-DF2": -0.51, "vdW-DF2": -0.46}, {"member": "Pt(111), with a quarter layer of O in fcc hollows (2×2)", "note": "0.9 per nm²; Si bonded to the surface's O at 1.73 Å, with 2 Si–Cl bonds much stretched, with 1 Pt–O bond of the slab opened; the search also met a lower product of a reaction, at -1.81 eV in r²SCAN+rVV10; its class is unchecked against measurements; its own record has a doubt", "r²SCAN+rVV10": -0.7, "rev-vdW-DF2": -0.51}], "agreement": {"margin": 0.05, "all methods": {"on_each_member's_sign": {"agree": 5, "disagree": 0}, "on_each_pair's_order": {"agree": 4, "disagree": 0, "too_close_to_tell": 6}}, "rev-vdW-DF2 against r²SCAN+rVV10": {"on_each_member's_sign": {"agree": 5, "disagree": 0}, "on_each_pair's_order": {"agree": 8, "disagree": 0, "too_close_to_tell": 2}, "mean_difference": 0.148, "mean_absolute_difference_as_percent_of_the_mean_size": 22.8, "mean_absolute_difference_in_changes_between_members_as_percent_of_their_mean_size": 34.8}, "vdW-DF2 against r²SCAN+rVV10": {"on_each_member's_sign": {"agree": 4, "disagree": 0}, "on_each_pair's_order": {"agree": 1, "disagree": 0, "too_close_to_tell": 5}, "mean_difference": 0.19, "mean_absolute_difference_as_percent_of_the_mean_size": 29.9, "mean_absolute_difference_in_changes_between_members_as_percent_of_their_mean_size": 74.5}}}]}